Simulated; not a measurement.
{"title": "Ordered monolayers of R–COOH (R = octadecyl) on bare β-Ga₂O₃(010)", "method": "Plane-wave PAW DFT in VASP 6.6.1, at 0 K with no vibrations. rev-vdW-DF2 relaxed the structures, and r²SCAN+rVV10, optB88-vdW and BEEF-vdW are single points on those. The three vdW-DFs use VASP's recommended PAW datasets at 500 eV, and r²SCAN+rVV10 harder ones at 600 eV. The single points have real-space projectors, a dipole correction and on a metal a finer mesh of k-points than the relaxations. Smearing is Gaussian, of 0.15 eV on a metal and otherwise 0.03, and energies are extrapolated to none. At each density, rigid molecules with extended chains were packed from random starts, the learned potential PET-MAD-S with D3 relaxed and varied the best of those, and DFT relaxed the lowest few. The free molecule is the lowest of up to four conformers, with its chain extended. A second search on the potential began from the lowest arrangements of the heads and their protons that it had found with ethyl tails.", "known_errors": "This kind of calculation missed our marks against measured monolayers, each of which was compared at its measured density, or else at the one with the lowest energy per molecule. For 33 layers the change of work function was off by 0.5 to 0.6 eV (69 to 87%, by the functional), mostly too negative, which is about as poor as guessing one value. Only 8 of those were measured from a clean face, and there rev-vdW-DF2 was off by 0.4 eV (56%). The tilts of 22 were off by 23° (109%), mostly too large. The thicknesses of 13 were off by 18%, and the densities of 18 by 19%, both mostly too small. The energies are unchecked. A second, harder search of 55 random layers found a packing over 0.1 eV lower for 3 of them, by up to 0.3 eV (16%). It moved their changes of work function, which depend strongly on the packing, by about 0.14 eV (12%) on average, and by up to 1.6 eV. Finer k-points moved 16 layers' energies by at most 0.02 eV (0.3% on average). The layer is a perfect crystal with at most three molecules in its cell, on a flat face. So small a cell can space the heads unevenly, which overstates a layer's crowding. A real layer has disordered chains, domains and pinholes, and may rebuild the face, as thiolates do on Cu, Ag and Au by binding adatoms. The search started from the stated form of the head, with acidic protons free to move, so another form may be lower. No barrier to forming the layer, or to its falling apart, was calculated. The energies leave out the entropy that a gas loses on binding, and any solvent, so they don't by themselves say which density forms. ", "face": {"name": "bare β-Ga₂O₃(010)", "made": "The slab was cut from the bulk crystal, with 6 planes, of which the lowest 2 are held. Its back is bare and relaxed. It keeps the lattice constants of r²SCAN+rVV10, and was relaxed again in each layer's own cell.", "known_error": "The values are for the face as it was prepared, unless a doubt says otherwise. "}, "molecule": {"formula": "C₁₉H₃₈O₂", "smiles": "OC(=O)CCCCCCCCCCCCCCCCCC", "R": "octadecyl"}, "equation": "R–COOH → RCOO* + H*", "notation": "* marks what is on the face, and a negative energy is downhill from the clean face and the gas. The H* is on one of the face's anions. A tilt is from the face's normal, and the thickness runs from the clean face's highest atom to each molecule's highest, both other than H, and is averaged over the cell's molecules. The change of work function is that of the vacuum level over the face, against that under the slab. It leaves out band bending.", "layers": [{"molecules_per_nm²": 4.37, "area_per_molecule_Å²": 22.9, "molecules_in_the_cell": 3, "k_points": "2×3", "energy_per_area_in_rev-vdW-DF2_eV_per_nm²": -16.5, "tilt_of_each_tail_degrees": [39, 38, 38], "thickness_Å": 20.3, "gauche_bonds_within_the_cell's_tails": 0, "each_molecule's_bonds_to_the_face_Å": ["O–Ga 2.03, O–Ga 2.17", "O–Ga 1.94", "O–Ga 1.91, O–Ga 1.92"], "packings_relaxed_with_the_potential": 480, "DFT's_other_packings_above_it_eV_per_molecule": [0.04, 0.14]}, {"molecules_per_nm²": 2.91, "area_per_molecule_Å²": 34.4, "molecules_in_the_cell": 2, "k_points": "2×3", "energy_per_area_in_rev-vdW-DF2_eV_per_nm²": -11.4, "tilt_of_each_tail_degrees": [59, 59], "thickness_Å": 14.2, "gauche_bonds_within_the_cell's_tails": 0, "each_molecule's_bonds_to_the_face_Å": ["O–Ga 2.02, O–Ga 2.20", "O–Ga 1.91, O–Ga 1.95"], "packings_relaxed_with_the_potential": 479, "DFT's_other_packings_above_it_eV_per_molecule": [0.01, 0.06, 0.06]}, {"molecules_per_nm²": 1.46, "area_per_molecule_Å²": 68.7, "molecules_in_the_cell": 1, "k_points": "2×3", "energy_per_area_in_rev-vdW-DF2_eV_per_nm²": -6.4, "tilt_of_each_tail_degrees": [76], "thickness_Å": 7.3, "gauche_bonds_within_the_cell's_tails": 0, "each_molecule's_bonds_to_the_face_Å": ["O–Ga 1.91, O–Ga 1.96"], "packings_relaxed_with_the_potential": 240, "DFT's_other_packings_above_it_eV_per_molecule": [0.04, 0.07]}], "between_the_densities": {"molecules_per_nm²_with_the_lowest_energy_per_molecule": {"rev-vdW-DF2": 1.46, "r²SCAN+rVV10": 1.46, "optB88-vdW": 1.46, "BEEF-vdW": 1.46}, "one_density_is_within_0.05_eV_of_the_lowest_in_every_method": true, "energy_of_each_added_molecule_eV": {"from 1.46 to 2.91 per nm²": {"rev-vdW-DF2": -3.5, "r²SCAN+rVV10": -3.7, "optB88-vdW": -4.2, "BEEF-vdW": -2.9}, "from 2.91 to 4.37 per nm²": {"rev-vdW-DF2": -3.5, "r²SCAN+rVV10": -3.6, "optB88-vdW": -4.3, "BEEF-vdW": -3.1}}, "note": "An added molecule's energy is a small difference between two layers, which magnifies their errors several times."}, "structure_of_one_layer": {"molecules_per_nm²": 4.37, "cell_Å": [[2.884, 11.854, 0.0], [-5.797, 0.0, 0.0], [0.0, 0.0, 54.0]], "atoms_Å": ["Ga -2.88 7.38 1.37 held", "Ga -0.05 4.48 1.37 held", "Ga 1.46 10.06 1.40 held", "Ga -4.38 1.80 1.40 held", "O -1.26 7.88 1.00 held", "O -1.66 3.98 1.00 held", "O 1.37 8.22 1.04 held", "O -4.30 3.64 1.04 held", "O -4.34 0.07 1.01 held", "O 1.42 11.79 1.01 held", "Ga -1.46 0.98 2.49 held", "Ga -1.47 10.88 2.49 held", "Ga -2.79 4.06 2.47 held", "Ga -0.13 7.80 2.47 held", "O 0.07 2.01 2.72 held", "O -2.99 9.85 2.72 held", "O -2.98 2.07 2.68 held", "O 0.05 9.79 2.68 held", "O 0.10 5.85 2.57 held", "O -3.03 6.01 2.57 held", "Ga -2.93 6.95 4.20", "Ga 0.00 4.92 4.22", "Ga 1.53 9.96 4.26", "Ga -4.48 1.91 4.26", "O -1.30 7.80 4.10", "O -1.62 4.06 4.11", "O 1.30 7.98 4.14", "O -4.23 3.88 4.16", "O -4.32 -0.01 4.14", "O -1.50 0.03 4.15", "Ga -1.47 1.02 5.71", "Ga -1.47 10.81 5.67", "Ga -2.78 4.04 5.66", "Ga -0.13 7.82 5.65", "O 0.13 1.95 5.79", "O -3.07 9.91 5.77", "O -3.03 2.07 5.71", "O 0.10 9.80 5.70", "O 0.03 5.91 5.76", "O -3.01 5.94 5.72", "Ga -2.98 6.94 7.28", "Ga -0.01 4.98 7.40", "Ga 1.52 9.93 7.31", "Ga -4.43 1.90 7.30", "O -1.41 7.88 7.16", "O -1.61 4.07 7.25", "O 1.29 7.99 7.21", "O -4.29 3.88 7.30", "O -1.41 11.82 7.26", "O -1.47 0.01 7.30", "Ga -1.59 1.03 8.83", "Ga -1.31 10.80 8.78", "Ga -2.84 4.01 8.72", "Ga -0.29 7.83 8.68", "O 0.08 1.82 8.87", "O -2.98 10.01 8.84", "O -3.05 2.08 8.65", "O 0.15 9.70 8.72", "O 0.16 6.05 8.90", "O -3.11 5.93 8.85", "O -1.69 3.80 10.37", "C -2.73 3.72 11.13", "O -3.89 3.85 10.61", "C -2.55 3.48 12.60", "C -1.20 2.90 12.99", "C -1.13 2.59 14.49", "C 0.22 2.05 14.95", "C 0.24 1.67 16.43", "C 1.59 1.18 16.92", "C 1.59 0.80 18.40", "C 2.95 0.32 18.91", "C 2.93 -0.06 20.39", "C 4.29 -0.53 20.91", "C 4.27 -0.90 22.39", "C 5.62 -1.36 22.92", "C 5.60 -1.72 24.40", "C 6.96 -2.18 24.94", "C 6.93 -2.52 26.43", "C 8.28 -2.98 26.97", "C 8.26 -3.29 28.47", "C 9.62 -3.75 29.00", "H -3.39 2.84 12.94", "H -2.71 4.46 13.11", "H -0.40 3.60 12.71", "H -1.00 1.98 12.41", "H -1.92 1.86 14.75", "H -1.36 3.51 15.06", "H 0.49 1.16 14.34", "H 1.00 2.81 14.75", "H -0.53 0.90 16.62", "H -0.07 2.55 17.03", "H 2.36 1.96 16.74", "H 1.91 0.30 16.31", "H 1.27 1.67 19.00", "H 0.83 0.01 18.57", "H 3.28 -0.56 18.31", "H 3.71 1.11 18.73", "H 2.60 0.82 20.98", "H 2.18 -0.85 20.56", "H 5.05 0.26 20.74", "H 4.63 -1.40 20.32", "H 3.93 -0.02 22.98", "H 3.51 -1.69 22.56", "H 6.38 -0.57 22.74", "H 5.96 -2.24 22.33", "H 5.26 -0.84 24.98", "H 4.85 -2.51 24.58", "H 7.71 -1.39 24.75", "H 7.29 -3.07 24.37", "H 6.60 -1.63 27.00", "H 6.17 -3.30 26.62", "H 8.61 -3.88 26.42", "H 9.05 -2.20 26.77", "H 7.93 -2.39 29.02", "H 7.50 -4.07 28.67", "H 9.58 -3.98 30.08", "H 10.39 -2.98 28.84", "H 9.95 -4.67 28.48", "O -1.60 8.14 10.08", "C -1.68 7.72 11.34", "O -2.71 7.91 12.00", "C -0.46 7.02 11.91", "C -0.50 6.83 13.42", "C 0.78 6.20 13.97", "C 0.75 5.99 15.48", "C 2.07 5.45 16.04", "C 2.04 5.15 17.54", "C 3.38 4.65 18.07", "C 3.36 4.29 19.56", "C 4.71 3.81 20.08", "C 4.70 3.44 21.56", "C 6.06 2.97 22.08", "C 6.05 2.59 23.56", "C 7.41 2.14 24.08", "C 7.41 1.76 25.56", "C 8.78 1.31 26.07", "C 8.81 0.96 27.56", "C 10.19 0.52 28.03", "C 10.26 0.23 29.53", "H 0.45 7.60 11.63", "H -0.35 6.06 11.38", "H -1.38 6.21 13.69", "H -0.67 7.81 13.91", "H 1.64 6.84 13.70", "H 0.95 5.23 13.46", "H 0.51 6.95 15.99", "H -0.07 5.30 15.75", "H 2.88 6.18 15.82", "H 2.34 4.52 15.49", "H 1.25 4.40 17.75", "H 1.75 6.06 18.09", "H 3.69 3.75 17.49", "H 4.16 5.41 17.88", "H 3.04 5.18 20.14", "H 2.60 3.51 19.74", "H 5.05 2.94 19.49", "H 5.47 4.60 19.91", "H 3.95 2.64 21.73", "H 4.36 4.31 22.16", "H 6.40 2.10 21.49", "H 6.81 3.77 21.92", "H 5.30 1.79 23.73", "H 5.70 3.45 24.16", "H 7.76 1.27 23.48", "H 8.15 2.94 23.91", "H 6.67 0.95 25.73", "H 7.06 2.62 26.16", "H 9.11 0.43 25.48", "H 9.52 2.11 25.87", "H 8.49 1.85 28.15", "H 8.07 0.17 27.77", "H 10.49 -0.38 27.47", "H 10.93 1.30 27.77", "H 11.27 -0.11 29.83", "H 9.55 -0.56 29.82", "H 10.02 1.13 30.12", "O -1.07 11.56 10.52", "C 0.06 11.66 11.11", "O 1.14 12.04 10.55", "C 0.10 11.31 12.58", "C 1.44 10.75 13.06", "C 1.39 10.38 14.55", "C 2.71 9.82 15.08", "C 2.65 9.46 16.57", "C 3.97 8.94 17.12", "C 3.92 8.60 18.61", "C 5.26 8.10 19.17", "C 5.22 7.76 20.66", "C 6.56 7.28 21.20", "C 6.53 6.93 22.69", "C 7.88 6.45 23.23", "C 7.86 6.09 24.71", "C 9.22 5.62 25.25", "C 9.20 5.27 26.73", "C 10.55 4.80 27.27", "C 10.53 4.47 28.77", "C 11.87 3.98 29.29", "H -0.72 10.60 12.77", "H -0.15 12.23 13.13", "H 2.24 11.49 12.89", "H 1.72 9.86 12.47", "H 0.59 9.63 14.71", "H 1.09 11.27 15.14", "H 2.99 8.94 14.49", "H 3.51 10.57 14.92", "H 1.86 8.71 16.73", "H 2.34 10.35 17.15", "H 4.77 9.69 16.94", "H 4.27 8.04 16.55", "H 3.61 9.50 19.18", "H 3.14 7.84 18.79", "H 5.58 7.20 18.60", "H 6.04 8.87 18.99", "H 4.90 8.66 21.23", "H 4.45 6.99 20.84", "H 7.33 8.05 21.03", "H 6.89 6.39 20.63", "H 6.20 7.81 23.27", "H 5.77 6.14 22.87", "H 8.65 7.23 23.05", "H 8.21 5.56 22.65", "H 7.53 6.97 25.30", "H 7.11 5.30 24.89", "H 9.97 6.41 25.07", "H 9.55 4.74 24.67", "H 8.86 6.15 27.31", "H 8.44 4.48 26.91", "H 10.88 3.90 26.71", "H 11.31 5.58 27.08", "H 10.22 5.37 29.33", "H 9.75 3.71 28.96", "H 11.84 3.75 30.37", "H 12.66 4.73 29.14", "H 12.19 3.06 28.77", "H -4.13 6.00 9.08", "H 0.33 2.40 9.63", "H -2.88 9.23 9.44"]}, "run_times": ["rev-vdW-DF2 relaxation of a molecule in VASP, with the learned potential PET-MAD-S choosing the steps, 2 runs (59 atoms): 527 to 528 s each on 32 vCPUs (AMD EPYC).", "single points of a molecule in VASP, in rev-vdW-DF2, optB88-vdW, BEEF-vdW (59 atoms): 360 s on 32 vCPUs (Intel Xeon).", "single points of a molecule in VASP, in r²SCAN+rVV10 (59 atoms): 431 s on 32 vCPUs (AMD EPYC).", "search over packings with the learned potential PET-MAD-S and D3, 12 runs (82 to 237 atoms): 801 to 5,691 s each on 32 vCPUs (AMD EPYC).", "rev-vdW-DF2 relaxation in VASP, with the learned potential PET-MAD-S choosing the steps, 14 runs (60 to 237 atoms): 532 to 3,437 s each on 32 vCPUs (AMD EPYC, Intel Xeon).", "single points in VASP, in rev-vdW-DF2, optB88-vdW, BEEF-vdW, 4 runs (60 to 237 atoms): 1,034 to 1,963 s each on 32 vCPUs (AMD EPYC).", "single points in VASP, in r²SCAN+rVV10, 4 runs (60 to 237 atoms): 5,998 to 7,295 s each on 32 vCPUs (AMD EPYC, Intel Xeon).", "single points in VASP, in rev-vdW-DF2, with spin, 3 runs (119 to 237 atoms): 1,194 to 2,251 s each on 32 vCPUs (AMD EPYC, Intel Xeon).", "search over packings with the learned potential PET-MAD-S and D3, 6 runs (71 to 119 atoms): 379 to 808 s each on 16 vCPUs (AMD EPYC)."]}